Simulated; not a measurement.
{"series": "Ordered monolayers: R–COOH → RCOO* + ½ H₂; bare WC(0001), ending in W; 4.55 molecules per nm²", "what_changes": "the tail", "about": "These values are gathered from the members' own records, and the series may have further members that aren't given here. A pair of members is compared in the methods that have both. The methods disagree on it if two put it in opposite orders, each by more than any stated margin, and it's otherwise too close to tell if one is within that margin. Signs are counted likewise. A percentage is null where the mean size is within the margin. Agreement between methods doesn't show that they're right.", "quantities": [{"quantity": "the energy of the equation, per molecule, in eV", "methods_and_checks": ["Plane-wave PAW DFT in VASP 6.6.1, at 0 K with no vibrations. rev-vdW-DF2 relaxed the structures, and r²SCAN+rVV10, optB88-vdW and BEEF-vdW are single points on those. These calculations missed our marks against measured monolayers, as their changes of work function are off by 69 to 87%, mostly too negative, and their energies are unchecked. A second, harder search of 55 random layers found a packing over 0.1 eV lower for 3 of them, by up to 0.3 eV (16%). It moved their changes of work function, which depend strongly on the packing, by about 0.14 eV (12%) on average, and by up to 1.6 eV."], "members": [{"member": "R = butyl", "note": "A carboxylate has bent over, and binds through its carbon too, with two single C–O bonds. Its dipole is unlike the upright form's.", "rev-vdW-DF2": -2.32, "r²SCAN+rVV10": -2.32, "optB88-vdW": -2.43, "BEEF-vdW": -1.57}, {"member": "R = phenyl", "note": "This layer is overcrowded: in rev-vdW-DF2 that of 3.90 per nm², at -2.80 eV a molecule, is lower even per area.", "rev-vdW-DF2": -2.39, "r²SCAN+rVV10": -2.41, "optB88-vdW": -2.63, "BEEF-vdW": -1.98}, {"member": "R = octyl", "note": "A carboxylate has bent over, and binds through its carbon too, with two single C–O bonds. Its dipole is unlike the upright form's.", "rev-vdW-DF2": -2.63, "r²SCAN+rVV10": -2.66, "optB88-vdW": -2.89, "BEEF-vdW": -1.81}, {"member": "R = dodecyl", "note": "A carboxylate has bent over, and binds through its carbon too, with two single C–O bonds. Its dipole is unlike the upright form's.", "rev-vdW-DF2": -2.98, "r²SCAN+rVV10": -3.01, "optB88-vdW": -3.37, "BEEF-vdW": -2.05}, {"member": "R = octadecyl", "note": "A carboxylate has bent over, and binds through its carbon too, with two single C–O bonds. Its dipole is unlike the upright form's.", "rev-vdW-DF2": -3.5, "r²SCAN+rVV10": -3.54, "optB88-vdW": -4.12, "BEEF-vdW": -2.46}], "agreement": {"margin": 0.1, "all methods": {"on_each_member's_sign": {"agree": 5, "disagree": 0}, "on_each_pair's_order": {"agree": 7, "disagree": 1, "too_close_to_tell": 2}}, "r²SCAN+rVV10 against rev-vdW-DF2": {"on_each_member's_sign": {"agree": 5, "disagree": 0}, "on_each_pair's_order": {"agree": 9, "disagree": 0, "too_close_to_tell": 1}, "mean_difference": -0.024, "mean_absolute_difference_as_percent_of_the_mean_size": 0.9, "mean_absolute_difference_in_changes_between_members_as_percent_of_their_mean_size": 3.1}, "optB88-vdW against rev-vdW-DF2": {"on_each_member's_sign": {"agree": 5, "disagree": 0}, "on_each_pair's_order": {"agree": 9, "disagree": 0, "too_close_to_tell": 1}, "mean_difference": -0.324, "mean_absolute_difference_as_percent_of_the_mean_size": 11.7, "mean_absolute_difference_in_changes_between_members_as_percent_of_their_mean_size": 39.7}, "BEEF-vdW against rev-vdW-DF2": {"on_each_member's_sign": {"agree": 5, "disagree": 0}, "on_each_pair's_order": {"agree": 7, "disagree": 1, "too_close_to_tell": 2}, "mean_difference": 0.79, "mean_absolute_difference_as_percent_of_the_mean_size": 28.6, "mean_absolute_difference_in_changes_between_members_as_percent_of_their_mean_size": 48.8}}}, {"quantity": "the change of work function, in eV", "methods_and_checks": ["Plane-wave PAW DFT in VASP 6.6.1, at 0 K with no vibrations. rev-vdW-DF2 relaxed the structures, and r²SCAN+rVV10, optB88-vdW and BEEF-vdW are single points on those. These calculations missed our marks against measured monolayers, as their changes of work function are off by 69 to 87%, mostly too negative, and their energies are unchecked. A second, harder search of 55 random layers found a packing over 0.1 eV lower for 3 of them, by up to 0.3 eV (16%). It moved their changes of work function, which depend strongly on the packing, by about 0.14 eV (12%) on average, and by up to 1.6 eV."], "members": [{"member": "R = butyl", "note": "A carboxylate has bent over, and binds through its carbon too, with two single C–O bonds. Its dipole is unlike the upright form's.", "rev-vdW-DF2": -0.72, "r²SCAN+rVV10": -0.86, "optB88-vdW": -0.65, "BEEF-vdW": -0.6}, {"member": "R = phenyl", "note": "This layer is overcrowded: in rev-vdW-DF2 that of 3.90 per nm², at -2.80 eV a molecule, is lower even per area.", "rev-vdW-DF2": -1.86, "r²SCAN+rVV10": -2.07, "optB88-vdW": -1.82, "BEEF-vdW": -1.78}, {"member": "R = octyl", "note": "A carboxylate has bent over, and binds through its carbon too, with two single C–O bonds. Its dipole is unlike the upright form's.", "rev-vdW-DF2": -0.61, "r²SCAN+rVV10": -0.74, "optB88-vdW": -0.53, "BEEF-vdW": -0.49}, {"member": "R = dodecyl", "note": "A carboxylate has bent over, and binds through its carbon too, with two single C–O bonds. Its dipole is unlike the upright form's.", "rev-vdW-DF2": -0.6, "r²SCAN+rVV10": -0.73, "optB88-vdW": -0.52, "BEEF-vdW": -0.48}, {"member": "R = octadecyl", "note": "A carboxylate has bent over, and binds through its carbon too, with two single C–O bonds. Its dipole is unlike the upright form's.", "rev-vdW-DF2": -0.61, "r²SCAN+rVV10": -0.73, "optB88-vdW": -0.52, "BEEF-vdW": -0.49}], "agreement": {"margin": 0.3, "all methods": {"on_each_member's_sign": {"agree": 5, "disagree": 0}, "on_each_pair's_order": {"agree": 4, "disagree": 0, "too_close_to_tell": 6}}, "r²SCAN+rVV10 against rev-vdW-DF2": {"on_each_member's_sign": {"agree": 5, "disagree": 0}, "on_each_pair's_order": {"agree": 4, "disagree": 0, "too_close_to_tell": 6}, "mean_difference": -0.146, "mean_absolute_difference_as_percent_of_the_mean_size": 16.6, "mean_absolute_difference_in_changes_between_members_as_percent_of_their_mean_size": 7.2}, "optB88-vdW against rev-vdW-DF2": {"on_each_member's_sign": {"agree": 5, "disagree": 0}, "on_each_pair's_order": {"agree": 4, "disagree": 0, "too_close_to_tell": 6}, "mean_difference": 0.072, "mean_absolute_difference_as_percent_of_the_mean_size": 8.2, "mean_absolute_difference_in_changes_between_members_as_percent_of_their_mean_size": 4.2}, "BEEF-vdW against rev-vdW-DF2": {"on_each_member's_sign": {"agree": 5, "disagree": 0}, "on_each_pair's_order": {"agree": 4, "disagree": 0, "too_close_to_tell": 6}, "mean_difference": 0.112, "mean_absolute_difference_as_percent_of_the_mean_size": 12.7, "mean_absolute_difference_in_changes_between_members_as_percent_of_their_mean_size": 3.0}}}]}